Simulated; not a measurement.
{"material": "C2/m BiSe₂(100) on F-43m InP(110)", "family": "junctions of semiconductors and insulators", "design": {"substrate": "InP", "film": "BiSe2", "fit": 1}, "method": "One abrupt interface between two stoichiometric slabs in vacuum, at 0 K, with the film strained to the substrate. Indices are on the axes of each space group's standard setting. Each crystal was relaxed beforehand in r²SCAN+rVV10 in VASP. The learned potential PET-MAD ranked its faces and endings, and with D3 chose the arrangement, and but for magnetic metals and some other magnets set the film's thinning and inner displacements and each slab's far face, which DFT holds as they are. r²SCAN+rVV10 in our DFT code (PAW, 480 eV, dipole correction) relaxed up to 6 Å on each side of the interface, and the same atoms of each slab alone, for up to three pairs of endings. The values are those of the pair with the highest work of separation less the cost of its two cuts, which is the potential's less what the bare slabs gain in DFT. That pair's bare film is then compared, by its shape, with a table, made once beforehand, of the substrates that this library's calculations relaxed for the same cut of its face. Here the most like of them lies clearly above the lowest in a cell that tiles this one, of those with no more paired anions. So the film is also started from that lowest slab, strained to fit, and relaxed and run in the same way as the search's. It ends 0.24 J/m² lower, so the work of separation, the film's bare levels and the dipole are that film's. The field that carries the film's band edges to the interface in the joined cell is still fitted with the search's own film. Band edges are those of the unstrained bulk crystals in HSE06, plus any spin–orbit shift, lined up by the atoms' potentials in each slab's middle, and followed to the interface along any field there. The spin–orbit shifts of BiSe₂ are HSE06's own, on that build. They're how far the whole zone's edges move, against the mean potential, when the coupling is turned on. The spin–orbit shifts of InP are from r²SCAN in VASP.", "check_against_measurements": {"summary": "The valence offsets were compared with published measurements on 103 pairs, whatever face was measured, and the conduction offsets on 40, many of them derived from measured gaps. They were 0.91 and 0.93 eV off (root mean square). Half of the valence offsets were within 0.38 eV, but 19 missed by over 1 eV, and the worst by 3.9 eV. Sorted afterwards, those with a face that is said to be made neutral by a partly filled plane, or with a warning of a field, did no better than predicting no change, and those with a gap of over 6 eV were about 1.2 eV off. The work and the dipole are unchecked. About a fifth of the library was added after this comparison: most of its magnets, ordered alloys and semimetals, every crystal of over 24 atoms, and those with Pr, Nd or a noble gas.", "properties": {"valence offset": {"bar": "missed, with a mean error in a change of 0.92 eV, against a bar of 0.35 and 1.76 for predicting no change", "least_change_taken_as_resolved": "0.95 eV"}, "conduction offset": {"bar": "missed, with a mean error in a change of 0.70 eV, against a bar of 0.35 and 1.42 for predicting no change", "least_change_taken_as_resolved": "0.95 eV"}}}, "known_limit": "Our DFT code often warns that a k-mesh, which is shifted off Γ, lacks the crystal's symmetry. For 107 bulk crystals with that warning, the HSE06 gaps were within 0.1 eV of VASP's. Its effect on the slabs is untested.", "warnings": ["Nothing tests how far the two crystals would react in time, or whether this interface could be grown. Other faces, endings or oxygen contents can give very different values."], "caution": "Some of these results are doubtful; see the notes after them.", "substrate": {"formula": "InP", "space_group": "F-43m", "lattice_lengths_A": [5.886, 5.886, 5.886], "face": "(110)", "cells_in_the_ending": 1, "outer_planes_before_relaxing": "InP, InP at 2.1 Å", "on_the_relaxed_bare_face": "each element's outermost atom lies at a depth of 0.0 Å for P and 0.7 Å for In", "hse06_gap_eV": 1.38, "r2scan_rvv10_gap_without_spin_orbit_coupling_eV": 1.06, "spin_orbit_coupling_included": true, "bare_ionisation_energy_eV": 5.62, "bare_electron_affinity_eV": 4.24}, "film": {"formula": "BiSe2", "space_group": "C2/m", "lattice_lengths_A": [16.756, 4.162, 12.138], "face": "(100)", "cells_in_the_ending": 1, "outer_planes_before_relaxing": "BiSe, Se at 0.7 Å, Bi at 1.3 Å, Se at 1.7 Å", "on_the_relaxed_bare_face": "each element's outermost atom lies at a depth of 0.0 Å for Se and 0.9 Å for Bi", "note": "The lattice lengths are the unstrained crystal's, and the bare levels the strained film's.", "hse06_gap_eV": 0.7, "r2scan_rvv10_gap_without_spin_orbit_coupling_eV": 1.05, "spin_orbit_coupling_included": true, "bare_ionisation_energy_eV": 5.62, "bare_electron_affinity_eV": 4.91}, "fit": "1 cell of BiSe₂(100) on 2 of InP(110), with [010] along [1-10], in 49.0 Å² and 92 atoms; the film is strained by +0.0% and −3.0% in the plane and +1.0% along its normal", "values": {"valence_offset_eV": 0.47, "conduction_offset_eV": -0.21, "work_of_separation_J_per_m2": 0.91, "shortest_distance_across_A": 2.61, "interface_dipole_eV": 0.47, "alignment": "straddling (type I), with the lower conduction edge in BiSe₂ and the higher valence edge in BiSe₂"}, "standard_errors": {}, "definitions": {"valence_offset_eV": "The film's valence edge less the substrate's.", "conduction_offset_eV": "The film's conduction edge less the substrate's.", "work_of_separation_J_per_m2": "The energy to part the interface into two relaxed slabs, with the film still strained.", "shortest_distance_across_A": "The shortest distance between an atom of the substrate and one of the film.", "interface_dipole_eV": "How far joining raises the film's levels against the substrate's, from where a common vacuum level puts them."}, "search": ["the learned potential PET-MAD, with D3's dispersion, relaxed 32 placings, and has a work of separation of 1.09 J/m² for this one, against its own bare slabs", "InP ends, before relaxing and in one cell of its face, in InP, InP at 2.1 Å", "BiSe₂ ends, before relaxing and in one cell of its face, in BiSe, Se at 0.7 Å, Bi at 1.3 Å, Se at 1.7 Å"], "other_endings": [], "bonding": "shortest distance across 2.61 Å (Se–In, the film's atom first); contacts within 1.17 times their covalent radii and 0.7 Å of both atoms' shortest: Se–In 4.1 per nm² at 2.61–2.62 Å, Bi–P 4.1 per nm² at 2.73–2.85 Å", "structure": {"cell_A": [[4.162, 0.0, 0.0], [0.0, 11.772, 0.0], [0.0, 0.0, 64.0]], "symbols": "In P In P In P In P In P In P In P In P In P In P In P In P In P In P In P In P In P In P In P In P In P In P Se Bi Se Bi Se Se Se Se Bi Se Bi Se Se Bi Se Bi Se Se Se Se Bi Se Bi Se Se Bi Se Bi Se Se Se Se Bi Se Bi Se Se Bi Se Bi Se Se Se Se Bi Se Bi Se", "substrate_atoms": 44, "positions_from_the_learned_potential_A": [[4.16, 11.35, 8.09], [2.08, 4.23, 7.43], [2.08, 2.93, 9.65], [0.0, 1.47, 9.75], [0.0, 11.75, 11.85], [2.08, 4.38, 11.79], [2.08, 2.94, 13.89], [0.0, 1.47, 13.89], [0.0, 0.0, 15.97], [2.08, 4.41, 15.97], [2.08, 2.94, 18.06], [0.0, 1.47, 18.06], [0.0, 0.0, 20.14], [2.08, 4.41, 20.14], [2.08, 2.94, 22.22], [0.0, 1.47, 22.22], [4.16, 11.71, 24.25], [2.08, 4.43, 24.3], [2.03, 2.9, 26.33], [4.11, 1.47, 26.27], [4.05, 0.1, 28.37], [2.1, 4.29, 28.45], [4.16, 5.47, 8.09], [2.08, 10.12, 7.43], [2.08, 8.82, 9.65], [0.0, 7.35, 9.75], [0.0, 5.87, 11.85], [2.08, 10.27, 11.79], [2.08, 8.83, 13.89], [0.0, 7.36, 13.89], [0.0, 5.89, 15.97], [2.08, 10.3, 15.97], [2.08, 8.83, 18.06], [0.0, 7.36, 18.06], [0.0, 5.89, 20.14], [2.08, 10.3, 20.14], [2.08, 8.83, 22.22], [0.0, 7.36, 22.22], [0.0, 5.91, 24.29], [2.08, 10.26, 24.33], [2.1, 8.86, 26.5], [0.02, 7.39, 26.35], [0.06, 5.8, 28.31], [1.97, 10.36, 28.57], [2.82, 9.97, 56.57], [0.2, 1.74, 55.84], [1.07, 4.09, 55.38], [0.75, 9.37, 54.78], [2.83, 7.25, 54.64], [2.24, 1.61, 53.96], [2.83, 11.25, 52.94], [2.83, 6.26, 52.48], [0.75, 4.28, 52.08], [0.7, 8.92, 51.35], [0.73, 11.6, 50.81], [2.82, 2.6, 50.62], [0.74, 5.53, 49.61], [2.82, 8.31, 49.43], [2.82, 10.96, 48.86], [2.82, 3.94, 48.23], [0.73, 1.93, 47.88], [0.73, 8.55, 47.26], [0.74, 6.41, 46.25], [0.74, 1.27, 45.62], [2.81, 11.03, 45.27], [2.82, 4.02, 44.66], [2.82, 6.66, 44.09], [0.73, 9.44, 43.9], [2.82, 0.59, 42.88], [0.74, 3.38, 42.7], [0.74, 6.02, 42.13], [0.73, 10.78, 41.51], [2.81, 8.76, 41.16], [2.81, 3.62, 40.54], [2.82, 1.48, 39.52], [2.82, 8.11, 38.9], [0.73, 6.09, 38.55], [0.74, 10.86, 37.93], [0.73, 1.73, 37.36], [2.82, 4.5, 37.18], [0.74, 7.43, 36.16], [2.82, 10.21, 35.98], [2.89, 1.13, 35.42], [2.7, 5.78, 34.81], [0.74, 3.86, 33.92], [0.76, 10.63, 33.85], [1.43, 8.62, 32.75], [4.11, 5.25, 32.0], [2.08, 3.28, 30.99], [2.82, 7.03, 30.14], [3.31, 9.51, 30.93], [4.1, 1.32, 30.68]], "relaxed_positions_A": [[4.16, 11.35, 8.09], [2.08, 4.23, 7.43], [2.08, 2.93, 9.65], [0.0, 1.47, 9.75], [0.0, 11.75, 11.85], [2.08, 4.38, 11.79], [2.08, 2.94, 13.89], [0.0, 1.47, 13.89], [0.0, 0.0, 15.97], [2.08, 4.41, 15.97], [2.08, 2.94, 18.06], [0.0, 1.47, 18.06], [0.0, 0.0, 20.14], [2.08, 4.41, 20.14], [2.08, 2.94, 22.22], [0.0, 1.47, 22.22], [4.16, 11.71, 24.25], [2.08, 4.43, 24.29], [2.04, 2.9, 26.33], [4.13, 1.47, 26.27], [4.06, 0.11, 28.37], [2.13, 4.27, 28.46], [4.16, 5.47, 8.09], [2.08, 10.12, 7.43], [2.08, 8.82, 9.65], [0.0, 7.35, 9.75], [0.0, 5.87, 11.85], [2.08, 10.27, 11.79], [2.08, 8.83, 13.89], [0.0, 7.36, 13.89], [0.0, 5.89, 15.97], [2.08, 10.3, 15.97], [2.08, 8.83, 18.06], [0.0, 7.36, 18.06], [0.0, 5.89, 20.14], [2.08, 10.3, 20.14], [2.08, 8.83, 22.22], [0.0, 7.36, 22.22], [0.0, 5.91, 24.29], [2.08, 10.25, 24.34], [2.11, 8.85, 26.52], [0.04, 7.38, 26.36], [0.09, 5.8, 28.34], [1.98, 10.38, 28.58], [2.82, 9.98, 56.59], [0.19, 1.75, 55.86], [1.06, 4.1, 55.4], [0.75, 9.38, 54.8], [2.82, 7.26, 54.66], [2.23, 1.62, 53.98], [2.82, 11.26, 52.96], [2.82, 6.27, 52.49], [0.75, 4.29, 52.1], [0.69, 8.94, 51.37], [0.73, 11.61, 50.83], [2.81, 2.61, 50.64], [0.73, 5.54, 49.63], [2.81, 8.32, 49.45], [2.81, 10.97, 48.87], [2.81, 3.95, 48.25], [0.73, 1.94, 47.9], [0.73, 8.56, 47.28], [0.73, 6.43, 46.27], [0.73, 1.29, 45.64], [2.81, 11.04, 45.29], [2.81, 4.03, 44.68], [2.81, 6.68, 44.1], [0.73, 9.45, 43.92], [2.81, 0.61, 42.9], [0.73, 3.39, 42.72], [0.73, 6.03, 42.15], [0.73, 10.79, 41.53], [2.81, 8.77, 41.18], [2.81, 3.63, 40.56], [2.81, 1.49, 39.54], [2.81, 8.12, 38.91], [0.72, 6.11, 38.57], [0.73, 10.87, 37.95], [0.73, 1.74, 37.38], [2.81, 4.51, 37.19], [0.73, 7.44, 36.18], [2.81, 10.23, 36.0], [2.87, 1.14, 35.45], [2.68, 5.79, 34.83], [0.72, 3.88, 33.94], [0.77, 10.64, 33.86], [1.38, 8.61, 32.76], [4.12, 5.25, 32.0], [2.08, 3.28, 31.0], [2.78, 7.05, 30.1], [3.29, 9.51, 30.96], [4.1, 1.3, 30.7]], "largest_force_eV_per_A": 0.03}, "notes_on_the_results": {"warnings": ["The joined cell has rearranged, moving an atom of Bi in BiSe₂ by 2.4 Å, and another search could end elsewhere.", "Alone, the slab of BiSe₂ has rearranged, moving an atom of Bi by 3.8 Å. Its bare levels are that slab's, and the work is measured against it.", "The joined cell is the search's own, and wasn't started again from the lower bare film, so it may not be the lowest. A lower one would have a higher work, and could have another line-up and dipole.", "The comparison with measurements had each search's own bare slabs and joined cell, so it doesn't test a work that is found this way.", "The comparison with measurements had no search of the whole zone, and took every spin–orbit shift from r²SCAN, so it doesn't test how the edges of BiSe₂ are found here."]}, "run_times": ["structure search with the learned potential PET-MAD and D3 (92 atoms): 240 s on 16 vCPUs (Intel Xeon).", "r²SCAN+rVV10 potentials and edges of a bulk crystal in our DFT code, 2 runs (2 to 12 atoms): 13 to 14 s each on 16 vCPUs (AMD EPYC, Intel Xeon).", "HSE06 band edges of a bulk crystal in our DFT code, 2 runs (2 to 12 atoms): 15 to 19 s each on 16 vCPUs (AMD EPYC, Intel Xeon).", "r²SCAN+rVV10 relaxation of a slab in our DFT code, 3 runs (44 to 92 atoms): 66 to 231 s each on 16 vCPUs (AMD EPYC, Intel Xeon).", "r²SCAN+rVV10 single point of a slab in our DFT code, 3 runs (44 to 92 atoms): 21 to 171 s each on 16 vCPUs (AMD EPYC, Intel Xeon).", "r²SCAN+rVV10 relaxation of the film that starts from the table's slab in our DFT code (48 atoms): 234 s on 16 vCPUs (Intel Xeon).", "r²SCAN+rVV10 single point of the film that starts from the table's slab in our DFT code (48 atoms): 140 s on 16 vCPUs (Intel Xeon).", "HSE06 band edges of InP, at listed points and over the zone, in our DFT code (2 atoms): 7 s on 16 vCPUs (AMD EPYC).", "HSE06 band edges of BiSe₂, at listed points and over the zone, in our DFT code (12 atoms): 23 s on 16 vCPUs (AMD EPYC).", "HSE06 band edges of BiSe₂ over the zone, without and with spin–orbit coupling, each started from r²SCAN, in our DFT code (12 atoms): 514 s on 16 vCPUs (Intel Xeon)."]}